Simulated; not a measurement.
{"formula": "Ba3Ru2TaO9", "space_group": "P6_3/mmc", "property": "magnetic ordering temperature, exchange couplings and magnons", "method": {"name": "r²SCAN linear response, with a classical Monte Carlo", "program": "The DFT code and UppASD 6.0.2"}, "notes": ["These values belong to the calculated collinear order, which may well not be the real one, and another order would have others.", "The spins are turned slightly, with all the electrons free to relax, and the energy is mapped on E = −Σ J e·e over pairs of unit vectors, so a positive J favours parallel spins.", "The Curie–Weiss temperature is much rougher than an ordering temperature, and can have the wrong sign where couplings compete.", "A coupling's neighbours are the number of such pairs that an atom of its first site has, on average.", "The values leave out spin–orbit coupling.", "The remaining notes are on the crystal's structure and ground state.", "Without a U, r²SCAN can turn an insulating oxide or halide with moments into a metal.", "r²SCAN can give a metal moments that are too large, or that the real one lacks, and can choose the wrong order."], "caution": "Some of these results are doubtful; see the notes after them.", "structure": {"cell": {"a": 5.753, "c": 14.173}, "sites": [["Ba", "2b", 0, 0, 0.25], ["Ba", "4f", "1/3", "2/3", 0.0945], ["Ru", "4f", "1/3", "2/3", 0.6636], ["Ta", "2a", 0, 0, 0], ["O", "6h", 0.5084, 0.0168, 0.25], ["O", "12k", 0.1639, 0.3278, 0.5802]], "relaxed_in": "r²SCAN", "starting_structure": "a guess, made by putting other elements into another crystal's structure, and relaxing or resizing it with learned potentials"}, "values": {"curie_temperature_K": 39, "mean_field_temperature_K": 55, "curie_weiss_temperature_K": 55, "model_keeps_the_order": true, "magnon_bandwidth_meV": 77, "mean_spins_with_what_they_induce_μB": {"Ru": 0.5}, "chief_couplings": [{"pair": "Ru–Ru", "distance_Å": 2.45, "neighbours": 1, "J_meV": 2.37}, {"pair": "Ru–Ru", "distance_Å": 5.7, "neighbours": 3, "J_meV": 1.28}, {"pair": "Ru–Ru", "distance_Å": 5.75, "neighbours": 6, "J_meV": 1.13}, {"pair": "Ru–Ru", "distance_Å": 6.25, "neighbours": 6, "J_meV": 0.75}, {"pair": "Ru–Ru", "distance_Å": 8.1, "neighbours": 3, "J_meV": -0.27}, {"pair": "Ru–Ru", "distance_Å": 9.71, "neighbours": 6, "J_meV": -0.19}]}, "ground_state": {"method": "r²SCAN", "program": "dft", "energy_above_hull_meV_per_atom": 0, "magnetic_order": "ferromagnetic", "kind_of_order_is_decided_in_this_method": false}, "notes_on_the_results": {"notes": ["An oxide or a halide without a gap is often a false metal, whose couplings can be far from the real crystal's.", "In this calculation it is a metal.", "All of one atom's couplings add up to: Ru +14.2 meV. The model fades them out between 12 and 24 Å, and each sum is of the faded ones, though the chief couplings are given whole.", "In the model this order is stable against every small turn, so no spiral, canting or other order lies lower.", "Moments this small change their size as they turn, which the model leaves out, so the temperatures may be wrong by a factor of two or more.", "The magnons are from linear spin-wave theory without anisotropy, and the stiffness D of ħω = Dq² is 171 meV Å², the geometric mean of three principal values that run from 130 to 200. That is an exchange stiffness A of 0.34 pJ/m. But the long waves depend too much on distant couplings for that to be given as a value. The higher magnons would be broadened by the electrons' spin flips. The model holds these small moments at a fixed size, so its magnons may be far off.", "The response is on a k-mesh of 324 points, with a smearing of 0.1 eV.", "A metal's distant couplings converge slowly. In our test on 142 metals of up to 16 atoms, by the force theorem, a k-mesh 1.5 times as fine, with the couplings faded out by 36 Å, changed the mean-field temperature by a median 1%. It changed those stiffnesses and magnon speeds that we would give as values by a median 3%, and one in ten by over 14%, and it reversed the order's stability against small turns in 9 of the metals.", "The remaining notes are on the crystal's structure and ground state.", "The magnetic order is undecided, since the lowest states are too close to rank with confidence.", "The Ru ions lie on a symmetry axis and, by a rough count from the net moment, may have their d level partly filled, and no run started from a Jahn–Teller distortion that alternates from ion to ion. So r²SCAN could have missed a gap that needs such a distortion, or an order of the orbitals or charges."]}, "run_times": {"this_property": ["r²SCAN single point (30 atoms, 50 k-points, spin-polarised, light settings): 27 s on 4 vCPUs (AMD EPYC).", "r²SCAN single point with exchange couplings (30 atoms, 324 k-points, spin-polarised): 7.1 min on 16 vCPUs (Intel Xeon).", "UppASD, classical Heisenberg Monte Carlo temperature scan with the model's ground state and spin waves (4 spins and 1,132 couplings per cell, supercells of some thousands of spins): 4.2 min on 2 vCPUs (Intel Xeon).", "Together these used 2.1 vCPU-hours."]}}